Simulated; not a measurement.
{"material": "Fm-3m BaF₂(111) on P6₃/mmc InSe(0001)", "family": "junctions of semiconductors and insulators", "design": {"substrate": "InSe", "film": "BaF2", "fit": 1}, "method": "One abrupt interface between two stoichiometric slabs in vacuum, at 0 K, with the film strained to the substrate. Indices are on the axes of each space group's standard setting. Each crystal was relaxed beforehand in r²SCAN+rVV10 in VASP. The learned potential PET-MAD ranked its faces and endings, and with D3 chose the arrangement, and but for magnetic metals and some other magnets set the film's thinning and inner displacements and each slab's far face, which DFT holds as they are. r²SCAN+rVV10 in our DFT code (PAW, 480 eV, dipole correction) relaxed up to 6 Å on each side of the interface, and the same atoms of each slab alone, for up to three pairs of endings. The values are those of the pair with the highest work of separation less the cost of its two cuts, which is the potential's less what the bare slabs gain in DFT. Band edges are those of the unstrained bulk crystals in HSE06, plus any spin–orbit shift from r²SCAN in VASP, lined up by the atoms' potentials in each slab's middle, and followed to the interface along any field there.", "check_against_measurements": {"summary": "The valence offsets were compared with published measurements on 103 pairs, whatever face was measured, and the conduction offsets on 40, many of them derived from measured gaps. They were 0.91 and 0.93 eV off (root mean square). Half of the valence offsets were within 0.38 eV, but 19 missed by over 1 eV, and the worst by 3.9 eV. Sorted afterwards, those with a face that is said to be made neutral by a partly filled plane, or with a warning of a field, did no better than predicting no change, and those with a gap of over 6 eV were about 1.2 eV off. The work and the dipole are unchecked. About a fifth of the library was added after this comparison: most of its magnets, ordered alloys and semimetals, every crystal of over 24 atoms, and those with Pr, Nd or a noble gas.", "properties": {"valence offset": {"bar": "missed, with a mean error in a change of 0.92 eV, against a bar of 0.35 and 1.76 for predicting no change", "least_change_taken_as_resolved": "0.95 eV"}, "conduction offset": {"bar": "missed, with a mean error in a change of 0.70 eV, against a bar of 0.35 and 1.42 for predicting no change", "least_change_taken_as_resolved": "0.95 eV"}}}, "known_limit": "Our DFT code often warns that a k-mesh, which is shifted off Γ, lacks the crystal's symmetry. For 107 bulk crystals with that warning, the HSE06 gaps were within 0.1 eV of VASP's. Its effect on the slabs is untested.", "warnings": ["Nothing tests how far the two crystals would react in time, or whether this interface could be grown. Other faces, endings or oxygen contents can give very different values."], "substrate": {"formula": "InSe", "space_group": "P6_3/mmc", "lattice_lengths_A": [4.026, 4.026, 16.911], "face": "(0001)", "cells_in_the_ending": 1, "outer_planes_before_relaxing": "Se, In at 1.3 Å", "on_the_relaxed_bare_face": "each element's outermost atom lies at a depth of 0.0 Å for Se and 1.3 Å for In", "hse06_gap_eV": 1.12, "r2scan_rvv10_gap_without_spin_orbit_coupling_eV": 0.81, "spin_orbit_coupling_included": true, "bare_ionisation_energy_eV": 5.69, "bare_electron_affinity_eV": 4.57}, "film": {"formula": "BaF2", "space_group": "Fm-3m", "lattice_lengths_A": [6.155, 6.155, 6.155], "face": "(111)", "cells_in_the_ending": 1, "outer_planes_before_relaxing": "F, Ba at 0.9 Å, F at 1.8 Å", "on_the_relaxed_bare_face": "each element's outermost atom lies at a depth of 0.0 Å for F and 0.7 Å for Ba", "note": "The lattice lengths are the unstrained crystal's, and the bare levels the strained film's.", "hse06_gap_eV": 8.84, "r2scan_rvv10_gap_without_spin_orbit_coupling_eV": 7.31, "spin_orbit_coupling_included": true, "bare_ionisation_energy_eV": 8.65, "bare_electron_affinity_eV": -0.19}, "fit": "7 cells of BaF₂(111) on 9 of InSe(0001), with [3-1-2] along [11-20], in 126.3 Å² and 234 atoms; the film is strained by +4.9% and +4.9% in the plane and −3.8% along its normal", "values": {"valence_offset_eV": -3.19, "conduction_offset_eV": 4.52, "work_of_separation_J_per_m2": 0.22, "shortest_distance_across_A": 3.08, "interface_dipole_eV": -0.24, "alignment": "straddling (type I), with the lower conduction edge in InSe and the higher valence edge in InSe"}, "standard_errors": {}, "definitions": {"valence_offset_eV": "The film's valence edge less the substrate's.", "conduction_offset_eV": "The film's conduction edge less the substrate's.", "work_of_separation_J_per_m2": "The energy to part the interface into two relaxed slabs, with the film still strained.", "shortest_distance_across_A": "The shortest distance between an atom of the substrate and one of the film.", "interface_dipole_eV": "How far joining raises the film's levels against the substrate's, from where a common vacuum level puts them."}, "search": ["the learned potential PET-MAD, with D3's dispersion, relaxed 32 placings, and has a work of separation of 0.25 J/m² for this one", "InSe ends, before relaxing and in one cell of its face, in Se, In at 1.3 Å", "BaF₂ ends, before relaxing and in one cell of its face, in F, Ba at 0.9 Å, F at 1.8 Å"], "other_endings": [], "bonding": "shortest distance across 3.08 Å (F–Se, the film's atom first); contacts within 1.17 times their covalent radii and 0.7 Å of both atoms' shortest: Ba–Se 4.8 per nm² at 3.63–3.92 Å", "structure": {"cell_A": [[12.077, 0.0, 0.0], [-6.038, 10.459, 0.0], [0.0, 0.0, 57.6]], "symbols": "Se In In Se Se In In Se Se In In Se Se In In Se Se In In Se Se In In Se Se In In Se Se In In Se Se In In Se Se In In Se Se In In Se Se In In Se Se In In Se Se In In Se Se In In Se Se In In Se Se In In Se Se In In Se Se In In Se Se In In Se Se In In Se Se In In Se Se In In Se Se In In Se Se In In Se Se In In Se Se In In Se F Ba F F Ba F F Ba F F Ba F F Ba F F Ba F F Ba F F Ba F F Ba F F Ba F F Ba F F Ba F F Ba F F Ba F F Ba F F Ba F F Ba F F Ba F F Ba F F Ba F F Ba F F Ba F F Ba F F Ba F F Ba F F Ba F F Ba F F Ba F F Ba F F Ba F F Ba F F Ba F F Ba F F Ba F F Ba F F Ba F F Ba F F Ba F F Ba F F Ba F F Ba F F Ba F", "substrate_atoms": 108, "positions_from_the_learned_potential_A": [[0.01, 2.33, 7.06], [2.02, 1.17, 8.33], [2.01, 1.16, 11.13], [0.0, 2.32, 12.39], [2.01, 1.16, 15.52], [0.0, 2.32, 16.79], [0.0, 2.32, 19.58], [2.01, 1.16, 20.85], [0.0, 2.32, 23.98], [2.01, 1.16, 25.24], [1.98, 1.16, 28.04], [0.01, 2.34, 29.35], [-2.01, 5.82, 7.06], [0.01, 4.66, 8.33], [0.0, 4.65, 11.13], [-2.01, 5.81, 12.39], [0.0, 4.65, 15.52], [-2.01, 5.81, 16.79], [-2.01, 5.81, 19.58], [0.0, 4.65, 20.85], [-2.01, 5.81, 23.98], [-0.0, 4.65, 25.24], [-0.02, 4.65, 28.05], [-2.03, 5.8, 29.33], [-4.02, 9.3, 7.06], [-2.01, 8.14, 8.33], [-2.01, 8.13, 11.13], [-4.03, 9.3, 12.39], [-2.01, 8.13, 15.52], [-4.03, 9.3, 16.79], [-4.03, 9.3, 19.58], [-2.01, 8.13, 20.85], [-4.03, 9.3, 23.98], [-2.01, 8.14, 25.25], [-2.0, 8.1, 28.05], [-4.02, 9.27, 29.28], [4.03, 2.33, 7.06], [6.04, 1.17, 8.33], [6.04, 1.16, 11.13], [4.03, 2.32, 12.39], [6.04, 1.16, 15.52], [4.03, 2.32, 16.79], [4.03, 2.32, 19.58], [6.04, 1.16, 20.85], [4.03, 2.32, 23.98], [6.04, 1.16, 25.25], [6.04, 1.18, 28.04], [3.99, 2.32, 29.28], [2.02, 5.82, 7.06], [4.03, 4.66, 8.33], [4.03, 4.65, 11.13], [2.01, 5.81, 12.39], [4.03, 4.65, 15.52], [2.01, 5.81, 16.79], [2.01, 5.81, 19.58], [4.03, 4.65, 20.85], [2.01, 5.81, 23.98], [4.02, 4.65, 25.23], [3.98, 4.65, 28.02], [1.99, 5.86, 29.3], [0.01, 9.3, 7.06], [2.02, 8.14, 8.33], [2.01, 8.13, 11.13], [0.0, 9.3, 12.39], [2.01, 8.13, 15.52], [0.0, 9.3, 16.79], [0.0, 9.3, 19.58], [2.01, 8.13, 20.85], [0.0, 9.3, 23.98], [2.01, 8.14, 25.24], [2.05, 8.17, 28.02], [0.02, 9.31, 29.28], [8.06, 2.33, 7.06], [10.07, 1.17, 8.33], [10.06, 1.16, 11.13], [8.05, 2.32, 12.39], [10.06, 1.16, 15.52], [8.05, 2.32, 16.79], [8.05, 2.32, 19.58], [10.06, 1.16, 20.85], [8.05, 2.32, 23.98], [10.06, 1.16, 25.25], [10.09, 1.17, 28.05], [8.06, 2.3, 29.35], [6.04, 5.82, 7.06], [8.06, 4.66, 8.33], [8.05, 4.65, 11.13], [6.04, 5.81, 12.39], [8.05, 4.65, 15.52], [6.04, 5.81, 16.79], [6.04, 5.81, 19.58], [8.05, 4.65, 20.85], [6.04, 5.81, 23.98], [8.05, 4.65, 25.24], [8.05, 4.61, 28.05], [6.01, 5.75, 29.3], [4.03, 9.3, 7.06], [6.04, 8.14, 8.33], [6.04, 8.13, 11.13], [4.03, 9.3, 12.39], [6.04, 8.13, 15.52], [4.03, 9.3, 16.79], [4.03, 9.3, 19.58], [6.04, 8.13, 20.85], [4.03, 9.3, 23.98], [6.04, 8.14, 25.24], [6.06, 8.09, 28.02], [4.09, 9.29, 29.3], [-3.84, 8.46, 50.54], [6.51, 6.47, 49.87], [-2.98, 5.97, 49.07], [6.51, 6.48, 47.28], [-2.98, 5.97, 46.47], [-3.84, 8.47, 45.67], [-2.98, 5.98, 43.84], [-3.84, 8.47, 43.04], [6.51, 6.48, 42.25], [-3.84, 8.47, 40.42], [6.51, 6.48, 39.63], [-2.98, 5.98, 38.83], [6.51, 6.47, 37.0], [-2.98, 5.97, 36.19], [-3.84, 8.47, 35.41], [-2.95, 5.95, 33.6], [-3.84, 8.48, 32.82], [6.53, 6.52, 32.24], [3.92, 6.97, 50.54], [2.2, 4.97, 49.87], [4.79, 4.48, 49.07], [2.19, 4.98, 47.28], [4.78, 4.48, 46.47], [3.92, 6.97, 45.67], [4.78, 4.48, 43.84], [3.92, 6.97, 43.04], [2.19, 4.98, 42.25], [3.92, 6.97, 40.42], [2.19, 4.98, 39.63], [4.78, 4.48, 38.83], [2.2, 4.98, 37.0], [4.79, 4.48, 36.19], [3.92, 6.97, 35.38], [4.81, 4.47, 33.59], [3.91, 6.97, 32.81], [2.21, 4.92, 32.23], [7.38, 3.98, 50.54], [5.65, 1.98, 49.87], [8.24, 1.49, 49.07], [5.64, 1.99, 47.28], [8.23, 1.49, 46.47], [7.37, 3.99, 45.67], [8.23, 1.49, 43.84], [7.37, 3.99, 43.04], [5.64, 1.99, 42.25], [7.37, 3.98, 40.42], [5.64, 1.99, 39.63], [8.23, 1.5, 38.83], [5.65, 1.99, 37.0], [8.24, 1.49, 36.19], [7.37, 3.98, 35.39], [8.24, 1.52, 33.6], [7.38, 3.98, 32.79], [5.67, 1.98, 32.13], [-0.39, 5.48, 50.54], [9.96, 3.48, 49.87], [0.47, 2.99, 49.07], [9.96, 3.49, 47.28], [0.47, 2.98, 46.47], [-0.39, 5.48, 45.67], [0.47, 2.99, 43.84], [-0.39, 5.48, 43.04], [9.96, 3.49, 42.25], [-0.39, 5.48, 40.42], [9.96, 3.49, 39.63], [0.47, 2.99, 38.83], [9.96, 3.49, 37.0], [0.47, 2.99, 36.19], [-0.39, 5.48, 35.39], [0.44, 2.97, 33.6], [-0.41, 5.46, 32.79], [9.96, 3.48, 32.04], [3.06, 2.49, 50.54], [1.34, 0.49, 49.87], [-2.11, 10.46, 49.07], [1.33, 0.5, 47.28], [-2.12, 10.45, 46.47], [3.06, 2.49, 45.67], [3.92, 0.0, 43.84], [3.06, 2.49, 43.04], [1.33, 0.5, 42.25], [3.06, 2.49, 40.42], [1.33, 0.5, 39.63], [3.92, 0.0, 38.83], [1.33, 0.5, 37.0], [-2.12, 10.46, 36.21], [3.06, 2.49, 35.4], [-2.12, 10.46, 33.61], [3.06, 2.47, 32.81], [1.33, 0.51, 32.12], [0.47, 9.96, 50.54], [-1.25, 7.96, 49.87], [1.34, 7.47, 49.07], [-1.26, 7.97, 47.28], [1.33, 7.46, 46.47], [0.47, 9.96, 45.67], [1.33, 7.47, 43.84], [0.47, 9.96, 43.04], [-1.26, 7.97, 42.25], [0.47, 9.96, 40.42], [-1.26, 7.97, 39.63], [1.33, 7.47, 38.83], [-1.26, 7.97, 37.0], [1.33, 7.46, 36.19], [0.47, 9.96, 35.41], [1.32, 7.45, 33.6], [0.45, 9.96, 32.82], [-1.27, 7.95, 32.12], [10.83, 0.99, 50.54], [3.06, 9.46, 49.87], [5.65, 8.96, 49.07], [3.06, 9.46, 47.28], [5.64, 8.96, 46.47], [10.82, 1.0, 45.67], [5.65, 8.96, 43.84], [10.82, 1.0, 43.04], [3.06, 9.46, 42.25], [10.82, 1.0, 40.42], [3.06, 9.46, 39.63], [5.64, 8.97, 38.83], [3.06, 9.46, 37.0], [5.64, 8.97, 36.19], [10.82, 1.0, 35.38], [5.63, 8.99, 33.59], [10.81, 1.0, 32.78], [3.0, 9.46, 32.2]], "relaxed_positions_A": [[0.01, 2.33, 7.06], [2.02, 1.17, 8.33], [2.01, 1.16, 11.13], [0.0, 2.32, 12.39], [2.01, 1.16, 15.52], [0.0, 2.32, 16.79], [0.0, 2.32, 19.58], [2.01, 1.16, 20.85], [0.0, 2.32, 23.98], [2.01, 1.16, 25.25], [1.99, 1.16, 28.04], [0.0, 2.34, 29.33], [-2.01, 5.82, 7.06], [0.01, 4.66, 8.33], [0.0, 4.65, 11.13], [-2.01, 5.81, 12.39], [0.0, 4.65, 15.52], [-2.01, 5.81, 16.79], [-2.01, 5.81, 19.58], [0.0, 4.65, 20.85], [-2.01, 5.81, 23.98], [-0.0, 4.65, 25.25], [-0.02, 4.66, 28.04], [-2.03, 5.8, 29.33], [-4.02, 9.3, 7.06], [-2.01, 8.14, 8.33], [-2.01, 8.13, 11.13], [-4.03, 9.3, 12.39], [-2.01, 8.13, 15.52], [-4.03, 9.3, 16.79], [-4.03, 9.3, 19.58], [-2.01, 8.13, 20.85], [-4.03, 9.3, 23.98], [-2.01, 8.13, 25.25], [-2.0, 8.11, 28.04], [-4.02, 9.28, 29.27], [4.03, 2.33, 7.06], [6.04, 1.17, 8.33], [6.04, 1.16, 11.13], [4.03, 2.32, 12.39], [6.04, 1.16, 15.52], [4.03, 2.32, 16.79], [4.03, 2.32, 19.58], [6.04, 1.16, 20.85], [4.03, 2.32, 23.98], [6.04, 1.17, 25.25], [6.05, 1.18, 28.04], [4.0, 2.33, 29.28], [2.02, 5.82, 7.06], [4.03, 4.66, 8.33], [4.03, 4.65, 11.13], [2.01, 5.81, 12.39], [4.03, 4.65, 15.52], [2.01, 5.81, 16.79], [2.01, 5.81, 19.58], [4.03, 4.65, 20.85], [2.01, 5.81, 23.98], [4.02, 4.65, 25.24], [3.99, 4.65, 28.01], [2.0, 5.85, 29.28], [0.01, 9.3, 7.06], [2.02, 8.14, 8.33], [2.01, 8.13, 11.13], [0.0, 9.3, 12.39], [2.01, 8.13, 15.52], [0.0, 9.3, 16.79], [0.0, 9.3, 19.58], [2.01, 8.13, 20.85], [0.0, 9.3, 23.98], [2.01, 8.14, 25.24], [2.04, 8.16, 28.01], [0.01, 9.3, 29.27], [8.06, 2.33, 7.06], [10.07, 1.17, 8.33], [10.06, 1.16, 11.13], [8.05, 2.32, 12.39], [10.06, 1.16, 15.52], [8.05, 2.32, 16.79], [8.05, 2.32, 19.58], [10.06, 1.16, 20.85], [8.05, 2.32, 23.98], [10.06, 1.16, 25.25], [10.08, 1.17, 28.04], [8.06, 2.3, 29.33], [6.04, 5.82, 7.06], [8.06, 4.66, 8.33], [8.05, 4.65, 11.13], [6.04, 5.81, 12.39], [8.05, 4.65, 15.52], [6.04, 5.81, 16.79], [6.04, 5.81, 19.58], [8.05, 4.65, 20.85], [6.04, 5.81, 23.98], [8.05, 4.65, 25.25], [8.05, 4.62, 28.04], [6.01, 5.77, 29.28], [4.03, 9.3, 7.06], [6.04, 8.14, 8.33], [6.04, 8.13, 11.13], [4.03, 9.3, 12.39], [6.04, 8.13, 15.52], [4.03, 9.3, 16.79], [4.03, 9.3, 19.58], [6.04, 8.13, 20.85], [4.03, 9.3, 23.98], [6.04, 8.13, 25.24], [6.05, 8.1, 28.01], [4.07, 9.29, 29.29], [-3.84, 8.46, 50.52], [6.51, 6.46, 49.85], [-2.98, 5.97, 49.05], [6.51, 6.47, 47.26], [-2.99, 5.97, 46.45], [-3.85, 8.46, 45.65], [-2.98, 5.97, 43.82], [-3.85, 8.47, 43.03], [6.51, 6.47, 42.23], [-3.84, 8.46, 40.4], [6.51, 6.47, 39.61], [-2.98, 5.97, 38.81], [6.51, 6.47, 36.98], [-2.98, 5.97, 36.19], [-3.84, 8.47, 35.4], [-2.96, 5.95, 33.59], [-3.84, 8.47, 32.82], [6.53, 6.51, 32.23], [3.92, 6.97, 50.52], [2.2, 4.97, 49.85], [4.78, 4.48, 49.05], [2.19, 4.98, 47.26], [4.78, 4.47, 46.45], [3.92, 6.97, 45.65], [4.78, 4.48, 43.82], [3.92, 6.97, 43.03], [2.19, 4.98, 42.23], [3.92, 6.97, 40.4], [2.19, 4.98, 39.61], [4.78, 4.48, 38.81], [2.19, 4.98, 36.98], [4.79, 4.48, 36.19], [3.92, 6.97, 35.38], [4.8, 4.47, 33.59], [3.91, 6.97, 32.82], [2.21, 4.93, 32.22], [7.37, 3.98, 50.52], [5.65, 1.98, 49.85], [8.24, 1.49, 49.05], [5.64, 1.99, 47.26], [8.23, 1.48, 46.45], [7.37, 3.98, 45.65], [8.23, 1.49, 43.82], [7.37, 3.98, 43.03], [5.64, 1.99, 42.23], [7.37, 3.98, 40.4], [5.64, 1.99, 39.61], [8.23, 1.49, 38.81], [5.64, 1.99, 36.98], [8.24, 1.49, 36.19], [7.37, 3.98, 35.38], [8.24, 1.52, 33.59], [7.38, 3.98, 32.79], [5.67, 1.98, 32.1], [-0.39, 5.47, 50.52], [9.96, 3.48, 49.85], [0.47, 2.98, 49.05], [9.96, 3.48, 47.26], [0.46, 2.98, 46.45], [-0.4, 5.48, 45.65], [0.47, 2.99, 43.82], [-0.4, 5.48, 43.03], [9.96, 3.48, 42.23], [-0.39, 5.48, 40.4], [9.96, 3.48, 39.61], [0.47, 2.99, 38.81], [9.96, 3.48, 36.98], [0.47, 2.99, 36.19], [-0.4, 5.47, 35.38], [0.44, 2.97, 33.59], [-0.4, 5.47, 32.79], [9.96, 3.48, 32.04], [3.06, 2.48, 50.52], [1.33, 0.49, 49.85], [-2.12, 10.45, 49.05], [1.33, 0.5, 47.26], [-2.12, 10.45, 46.45], [3.06, 2.49, 45.65], [3.92, -0.0, 43.82], [3.06, 2.49, 43.03], [1.33, 0.5, 42.23], [3.06, 2.49, 40.4], [1.33, 0.5, 39.61], [3.92, -0.0, 38.81], [1.33, 0.49, 36.98], [-2.12, 10.46, 36.21], [3.06, 2.49, 35.4], [-2.12, 10.46, 33.61], [3.06, 2.47, 32.82], [1.33, 0.51, 32.1], [0.47, 9.96, 50.52], [-1.25, 7.96, 49.85], [1.33, 7.47, 49.05], [-1.26, 7.97, 47.26], [1.33, 7.46, 46.45], [0.47, 9.96, 45.65], [1.33, 7.47, 43.82], [0.47, 9.96, 43.03], [-1.26, 7.97, 42.23], [0.47, 9.96, 40.4], [-1.26, 7.97, 39.61], [1.33, 7.47, 38.81], [-1.26, 7.97, 36.98], [1.33, 7.46, 36.19], [0.47, 9.96, 35.4], [1.31, 7.45, 33.59], [0.46, 9.96, 32.82], [-1.28, 7.96, 32.1], [10.82, 0.99, 50.52], [3.06, 9.45, 49.85], [5.65, 8.96, 49.05], [3.05, 9.46, 47.26], [5.64, 8.96, 46.45], [10.82, 0.99, 45.65], [5.64, 8.96, 43.82], [10.82, 0.99, 43.03], [3.06, 9.46, 42.23], [10.82, 0.99, 40.4], [3.06, 9.46, 39.61], [5.64, 8.96, 38.81], [3.06, 9.46, 36.98], [5.64, 8.97, 36.19], [10.82, 1.0, 35.38], [5.63, 8.99, 33.59], [10.82, 1.0, 32.79], [3.0, 9.46, 32.2]], "largest_force_eV_per_A": 0.059}, "notes_on_the_results": {"warnings": ["In the slab of BaF₂, the elements' potentials have shifted from the bulk's by amounts that differ by 0.35 eV, and their mean places its edges."]}, "run_times": ["structure search with the learned potential PET-MAD and D3 (234 atoms): 272 s on 16 vCPUs (AMD EPYC).", "r²SCAN+rVV10 potentials and edges of a bulk crystal in our DFT code, 2 runs (3 to 8 atoms): 8 to 10 s each on 16 vCPUs (AMD EPYC, Intel Xeon).", "HSE06 band edges of a bulk crystal in our DFT code, 2 runs (3 to 8 atoms): 6 to 14 s each on 16 vCPUs (AMD EPYC, Intel Xeon).", "r²SCAN+rVV10 relaxation of a slab in our DFT code, 3 runs (108 to 234 atoms): 63 to 750 s each on 16 vCPUs (AMD EPYC, Intel Xeon).", "r²SCAN+rVV10 single point of a slab in our DFT code, 3 runs (108 to 234 atoms): 25 to 369 s each on 16 vCPUs (AMD EPYC)."]}